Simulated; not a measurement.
{"material": "Fd-3m Ge(100) on R-3m Sr₃V₂O₈(0001)", "family": "junctions of semiconductors and insulators", "design": {"substrate": "Sr3V2O8", "film": "Ge", "fit": 1}, "method": "One abrupt interface between two stoichiometric slabs in vacuum, at 0 K, with the film strained to the substrate. Indices are on the axes of each space group's standard setting. Each crystal was relaxed beforehand in r²SCAN+rVV10 in VASP. The learned potential PET-MAD ranked its faces and endings, and with D3 chose the arrangement, and but for magnetic metals and some other magnets set the film's thinning and inner displacements and each slab's far face, which DFT holds as they are. r²SCAN+rVV10 in our DFT code (PAW, 480 eV, dipole correction) relaxed up to 6 Å on each side of the interface, and the same atoms of each slab alone, for up to three pairs of endings. The values are those of the pair with the highest work of separation less the cost of its two cuts, which is the potential's less what the bare slabs gain in DFT. Band edges are those of the unstrained bulk crystals in HSE06, plus any spin–orbit shift from r²SCAN in VASP, lined up by the atoms' potentials in each slab's middle, and followed to the interface along any field there.", "check_against_measurements": {"summary": "The valence offsets were compared with published measurements on 103 pairs, whatever face was measured, and the conduction offsets on 40, many of them derived from measured gaps. They were 0.91 and 0.93 eV off (root mean square). Half of the valence offsets were within 0.38 eV, but 19 missed by over 1 eV, and the worst by 3.9 eV. Sorted afterwards, those with a face that is said to be made neutral by a partly filled plane, or with a warning of a field, did no better than predicting no change, and those with a gap of over 6 eV were about 1.2 eV off. The work and the dipole are unchecked. About a fifth of the library was added after this comparison: most of its magnets, ordered alloys and semimetals, every crystal of over 24 atoms, and those with Pr, Nd or a noble gas.", "properties": {"valence offset": {"bar": "missed, with a mean error in a change of 0.92 eV, against a bar of 0.35 and 1.76 for predicting no change", "least_change_taken_as_resolved": "0.95 eV"}, "conduction offset": {"bar": "missed, with a mean error in a change of 0.70 eV, against a bar of 0.35 and 1.42 for predicting no change", "least_change_taken_as_resolved": "0.95 eV"}}}, "known_limit": "Our DFT code often warns that a k-mesh, which is shifted off Γ, lacks the crystal's symmetry. For 107 bulk crystals with that warning, the HSE06 gaps were within 0.1 eV of VASP's. Its effect on the slabs is untested.", "warnings": ["Nothing tests how far the two crystals would react in time, or whether this interface could be grown. Other faces, endings or oxygen contents can give very different values."], "caution": "Some of these results are doubtful; see the notes after them.", "substrate": {"formula": "Sr3V2O8", "space_group": "R-3m", "lattice_lengths_A": [5.579, 5.579, 20.135], "face": "(0001)", "cells_in_the_ending": 1, "outer_planes_before_relaxing": "Sr, O₃ at 0.6 Å, V at 1.2 Å, SrO at 2.5 Å", "on_the_relaxed_bare_face": "each element's outermost atom lies at a depth of 0.0 Å for Sr, 0.3 Å for O and 1.0 Å for V", "hse06_gap_eV": 5.23, "r2scan_rvv10_gap_without_spin_orbit_coupling_eV": 4.06, "spin_orbit_coupling_included": true, "bare_ionisation_energy_eV": 5.36, "bare_electron_affinity_eV": 0.13}, "film": {"formula": "Ge", "space_group": "Fd-3m", "lattice_lengths_A": [5.658, 5.658, 5.658], "face": "(100)", "cells_in_the_ending": 1, "outer_planes_before_relaxing": "Ge, Ge at 1.4 Å, Ge at 2.8 Å", "note": "The lattice lengths are the unstrained crystal's, and the bare levels the strained film's.", "hse06_gap_eV": 0.67, "r2scan_rvv10_gap_without_spin_orbit_coupling_eV": 0.44, "spin_orbit_coupling_included": true, "bare_ionisation_energy_eV": 4.48, "bare_electron_affinity_eV": 3.81}, "fit": "5 cells of Ge(100) on 3 of Sr₃V₂O₈(0001), with [001] along [1-210], in 80.9 Å² and 207 atoms; the film is strained by +2.5% and −1.4% in the plane and −0.4% along its normal", "values": {"valence_offset_eV": 3.95, "conduction_offset_eV": -0.61, "work_of_separation_J_per_m2": 0.61, "shortest_distance_across_A": 1.94, "interface_dipole_eV": 3.06, "alignment": "straddling (type I), with the lower conduction edge in Ge and the higher valence edge in Ge"}, "standard_errors": {}, "definitions": {"valence_offset_eV": "The film's valence edge less the substrate's.", "conduction_offset_eV": "The film's conduction edge less the substrate's.", "work_of_separation_J_per_m2": "The energy to part the interface into two relaxed slabs, with the film still strained.", "shortest_distance_across_A": "The shortest distance between an atom of the substrate and one of the film.", "interface_dipole_eV": "How far joining raises the film's levels against the substrate's, from where a common vacuum level puts them."}, "search": ["the learned potential PET-MAD, with D3's dispersion, relaxed 32 placings, and has a work of separation of 0.67 J/m² for this one", "Sr₃V₂O₈ ends, before relaxing and in one cell of its face, in Sr, O₃ at 0.6 Å, V at 1.2 Å, SrO at 2.5 Å", "Ge ends, before relaxing and in one cell of its face, in Ge, Ge at 1.4 Å, Ge at 2.8 Å", "the far face of Ge, away from the interface, is capped with hydrogen, which the count of atoms includes"], "other_endings": [], "bonding": "shortest distance across 1.94 Å (Ge–O, the film's atom first); contacts within 1.17 times their covalent radii and 0.7 Å of both atoms' shortest: Ge–O 2.5 per nm² at 1.94–1.95 Å, Ge–Sr 4.9 per nm² at 3.04–3.38 Å", "structure": {"cell_A": [[5.579, 0.0, 0.0], [-2.789, 14.494, 0.0], [0.0, 0.0, 56.0]], "symbols": "Sr O O O V O Sr O V O O O Sr Sr O O O V O Sr O V O O O Sr Sr O O O V O Sr O V O O O Sr Sr O O O V O Sr O V O O O Sr Sr O O O V O Sr O V O O O Sr Sr O O O V O Sr O V O O O Sr Sr O O O V O Sr O V O O O Sr Sr O O O V O Sr O V O O O Sr Sr O O O V O Sr O V O O O Sr Ge Ge Ge Ge Ge Ge Ge Ge Ge Ge Ge Ge Ge Ge Ge Ge H H Ge Ge Ge Ge Ge Ge Ge Ge Ge Ge Ge Ge Ge Ge Ge Ge H H Ge Ge Ge Ge Ge Ge Ge Ge Ge Ge Ge Ge Ge Ge Ge Ge H H Ge Ge Ge Ge Ge Ge Ge Ge Ge Ge Ge Ge Ge Ge Ge Ge H H Ge Ge Ge Ge Ge Ge Ge Ge Ge Ge Ge Ge Ge Ge Ge Ge H H", "substrate_atoms": 117, "positions_from_the_learned_potential_A": [[5.48, 0.01, 6.64], [4.23, 2.18, 7.07], [1.51, 2.73, 7.27], [-0.37, 4.95, 6.88], [2.74, 1.61, 7.65], [2.98, 4.67, 8.92], [-0.16, 3.41, 9.05], [2.88, 1.29, 9.32], [2.78, 4.83, 10.59], [1.4, 3.99, 11.13], [4.16, 4.08, 11.26], [-0.07, 1.63, 11.09], [2.79, 1.61, 11.73], [0.0, 3.22, 13.15], [1.4, 0.81, 13.75], [4.18, 0.81, 13.75], [2.79, 3.22, 13.75], [2.79, 4.83, 14.34], [-0.0, 3.22, 15.56], [2.79, 1.61, 15.8], [2.79, 4.83, 16.04], [-0.0, 3.22, 17.26], [4.18, 2.42, 17.85], [1.4, 2.42, 17.85], [2.79, 0.0, 17.85], [2.79, 4.83, 18.45], [2.79, 1.61, 19.87], [1.57, 3.84, 20.56], [4.35, 4.15, 20.31], [-0.15, 1.6, 20.57], [0.02, 3.26, 21.02], [2.47, 1.21, 22.62], [-2.55, 14.44, 22.49], [-0.24, 3.52, 22.66], [3.05, 1.56, 24.17], [2.22, 0.55, 25.48], [4.7, 1.29, 24.26], [2.73, 3.18, 24.46], [0.24, 3.56, 24.97], [2.69, 4.84, 6.64], [1.45, 7.01, 7.07], [-1.28, 7.56, 7.27], [2.42, 9.78, 6.88], [-0.05, 6.44, 7.65], [0.19, 9.51, 8.92], [2.62, 8.25, 9.05], [0.1, 6.12, 9.32], [-0.01, 9.66, 10.59], [-1.39, 8.82, 11.13], [1.37, 8.91, 11.26], [2.72, 6.47, 11.09], [-0.0, 6.44, 11.73], [2.79, 8.05, 13.15], [4.18, 5.64, 13.75], [1.39, 5.64, 13.75], [-0.0, 8.05, 13.75], [0.0, 9.66, 14.34], [2.79, 8.05, 15.56], [0.0, 6.44, 15.8], [0.0, 9.66, 16.04], [2.79, 8.05, 17.26], [1.39, 7.25, 17.85], [-1.39, 7.25, 17.85], [0.0, 4.83, 17.85], [-0.0, 9.66, 18.45], [0.0, 6.44, 19.87], [-1.46, 8.89, 20.42], [1.37, 8.87, 20.49], [2.72, 6.45, 20.48], [2.77, 8.06, 21.05], [-0.18, 6.66, 22.2], [3.12, 4.93, 22.51], [2.89, 8.08, 22.74], [0.13, 6.59, 23.87], [4.38, 5.83, 24.63], [1.53, 5.71, 24.28], [0.37, 8.16, 24.45], [2.82, 7.8, 25.12], [-0.1, 9.67, 6.64], [-1.34, 11.84, 7.07], [1.51, 12.39, 7.27], [2.42, 0.12, 6.88], [2.74, 11.27, 7.65], [-2.6, 14.34, 8.92], [-0.16, 13.08, 9.05], [2.88, 10.95, 9.32], [5.57, 0.0, 10.59], [1.4, 13.65, 11.13], [-1.42, 13.74, 11.26], [-0.07, 11.3, 11.09], [2.79, 11.27, 11.73], [0.0, 12.88, 13.15], [1.4, 10.47, 13.75], [-1.4, 10.47, 13.75], [2.79, 12.88, 13.75], [2.79, 14.49, 14.34], [0.0, 12.88, 15.56], [2.79, 11.27, 15.8], [2.79, 14.49, 16.04], [0.0, 12.88, 17.26], [-1.4, 12.08, 17.85], [1.4, 12.08, 17.85], [2.79, 9.66, 17.85], [2.79, 14.49, 18.45], [2.79, 11.27, 19.87], [1.54, 13.48, 20.64], [-1.25, 13.79, 20.38], [-0.15, 11.27, 20.46], [0.0, 12.85, 21.07], [2.1, 11.01, 22.64], [-0.09, 9.57, 22.43], [-0.32, 12.81, 22.74], [2.67, 11.24, 24.21], [1.55, 10.7, 25.52], [-1.42, 10.5, 24.45], [2.87, 12.89, 24.51], [-0.2, 12.62, 25.1], [-2.31, 12.88, 48.41], [1.86, 14.32, 47.04], [0.47, 1.28, 45.64], [-0.92, 14.32, 44.23], [-2.32, 12.87, 42.82], [-0.92, 11.42, 41.41], [0.47, 12.87, 40.0], [-0.92, 14.32, 38.59], [-2.32, 12.87, 37.18], [1.87, 14.32, 35.77], [0.47, 1.28, 34.36], [-0.92, 14.32, 32.95], [-2.32, 12.88, 31.56], [1.93, 14.23, 30.02], [0.46, 1.36, 28.7], [2.5, 0.69, 27.36], [-1.41, 13.68, 49.34], [2.38, 12.1, 49.36], [0.48, 4.18, 48.41], [-0.92, 5.63, 47.04], [0.47, 7.08, 45.64], [1.87, 5.63, 44.23], [0.47, 4.18, 42.82], [1.87, 2.73, 41.41], [3.26, 4.18, 40.0], [1.87, 5.63, 38.59], [0.47, 4.18, 37.18], [-0.92, 5.63, 35.77], [0.47, 7.08, 34.36], [1.87, 5.63, 32.95], [0.44, 4.2, 31.58], [-0.88, 5.65, 30.08], [0.57, 7.2, 28.71], [1.29, 5.16, 27.6], [1.38, 4.98, 49.34], [-0.41, 3.4, 49.36], [3.27, 1.29, 48.41], [1.86, 2.73, 47.04], [3.26, 4.18, 45.64], [4.66, 2.73, 44.23], [3.26, 1.28, 42.82], [1.87, 14.32, 41.41], [0.47, 1.28, 40.0], [4.66, 2.73, 38.59], [3.26, 1.28, 37.18], [1.87, 2.73, 35.77], [3.26, 4.18, 34.36], [4.66, 2.73, 32.95], [3.29, 1.23, 31.5], [1.81, 2.74, 30.23], [3.17, 4.2, 28.81], [4.28, 2.49, 27.42], [4.17, 2.08, 49.34], [2.38, 0.5, 49.36], [0.48, 9.98, 48.41], [-0.92, 11.43, 47.04], [0.47, 12.87, 45.64], [1.87, 11.42, 44.23], [0.47, 9.97, 42.82], [1.87, 8.52, 41.41], [3.26, 9.97, 40.0], [1.87, 11.42, 38.59], [0.47, 9.97, 37.18], [-0.92, 11.42, 35.77], [0.47, 12.87, 34.36], [1.87, 11.42, 32.95], [0.45, 10.02, 31.49], [-0.98, 11.54, 30.03], [0.46, 12.89, 28.47], [1.25, 10.62, 27.4], [1.38, 10.78, 49.34], [-0.41, 9.2, 49.36], [3.27, 7.08, 48.41], [1.86, 8.53, 47.04], [3.26, 9.97, 45.64], [-0.92, 8.53, 44.23], [3.26, 7.08, 42.82], [-0.92, 5.63, 41.41], [0.47, 7.08, 40.0], [-0.92, 8.52, 38.59], [3.26, 7.08, 37.18], [1.87, 8.52, 35.77], [3.26, 9.97, 34.36], [-0.92, 8.52, 32.95], [3.31, 7.05, 31.57], [1.95, 8.53, 30.21], [3.3, 9.92, 28.71], [-0.58, 8.85, 27.24], [-1.41, 7.88, 49.34], [2.38, 6.3, 49.36]], "relaxed_positions_A": [[5.48, 0.01, 6.64], [4.23, 2.18, 7.07], [1.51, 2.73, 7.27], [-0.37, 4.95, 6.88], [2.74, 1.61, 7.65], [2.98, 4.67, 8.92], [-0.16, 3.41, 9.05], [2.88, 1.29, 9.32], [2.78, 4.83, 10.59], [1.4, 3.99, 11.13], [4.16, 4.08, 11.26], [-0.07, 1.63, 11.09], [2.79, 1.61, 11.73], [0.0, 3.22, 13.15], [1.4, 0.81, 13.75], [4.18, 0.81, 13.75], [2.79, 3.22, 13.75], [2.79, 4.83, 14.34], [0.0, 3.22, 15.56], [2.79, 1.61, 15.8], [2.79, 4.83, 16.04], [0.0, 3.22, 17.26], [4.18, 2.42, 17.85], [1.4, 2.42, 17.85], [2.79, 0.0, 17.85], [2.79, 4.83, 18.45], [2.79, 1.61, 19.87], [1.57, 3.84, 20.51], [4.34, 4.16, 20.28], [-0.16, 1.61, 20.54], [0.03, 3.26, 20.99], [2.48, 1.18, 22.54], [-2.56, 14.43, 22.47], [-0.21, 3.55, 22.62], [3.05, 1.56, 24.1], [2.23, 0.56, 25.4], [4.71, 1.32, 24.17], [2.71, 3.18, 24.35], [0.25, 3.55, 24.96], [2.69, 4.84, 6.64], [1.45, 7.01, 7.07], [-1.28, 7.56, 7.27], [2.42, 9.78, 6.88], [-0.05, 6.44, 7.65], [0.19, 9.51, 8.92], [2.62, 8.25, 9.05], [0.1, 6.12, 9.32], [-0.01, 9.66, 10.59], [-1.39, 8.82, 11.13], [1.37, 8.91, 11.26], [2.72, 6.47, 11.09], [0.0, 6.44, 11.73], [2.79, 8.05, 13.15], [4.18, 5.64, 13.75], [1.39, 5.64, 13.75], [0.0, 8.05, 13.75], [0.0, 9.66, 14.34], [2.79, 8.05, 15.56], [0.0, 6.44, 15.8], [0.0, 9.66, 16.04], [2.79, 8.05, 17.26], [1.39, 7.25, 17.85], [-1.39, 7.25, 17.85], [0.0, 4.83, 17.85], [0.0, 9.66, 18.45], [0.0, 6.44, 19.87], [-1.44, 8.86, 20.39], [1.38, 8.89, 20.45], [2.69, 6.45, 20.45], [2.76, 8.06, 21.02], [-0.23, 6.64, 22.17], [3.11, 4.93, 22.5], [2.85, 8.09, 22.71], [0.11, 6.58, 23.84], [4.36, 5.83, 24.61], [1.52, 5.72, 24.24], [0.35, 8.16, 24.4], [2.79, 7.79, 25.12], [-0.1, 9.67, 6.64], [-1.34, 11.84, 7.07], [1.51, 12.39, 7.27], [2.42, 0.12, 6.88], [2.74, 11.27, 7.65], [-2.6, 14.34, 8.92], [-0.16, 13.08, 9.05], [2.88, 10.95, 9.32], [5.57, 0.0, 10.59], [1.4, 13.65, 11.13], [-1.42, 13.74, 11.26], [-0.07, 11.3, 11.09], [2.79, 11.27, 11.73], [0.0, 12.88, 13.15], [1.4, 10.47, 13.75], [-1.4, 10.47, 13.75], [2.79, 12.88, 13.75], [2.79, 14.49, 14.34], [0.0, 12.88, 15.56], [2.79, 11.27, 15.8], [2.79, 14.49, 16.04], [0.0, 12.88, 17.26], [-1.4, 12.08, 17.85], [1.4, 12.08, 17.85], [2.79, 9.66, 17.85], [2.79, 14.49, 18.45], [2.79, 11.27, 19.87], [1.53, 13.49, 20.58], [-1.26, 13.79, 20.36], [-0.17, 11.27, 20.42], [0.0, 12.85, 21.05], [2.12, 11.04, 22.53], [-0.07, 9.59, 22.42], [-0.29, 12.79, 22.72], [2.65, 11.25, 24.14], [1.53, 10.7, 25.42], [-1.44, 10.51, 24.38], [2.87, 12.89, 24.46], [-0.25, 12.61, 25.13], [-2.27, 12.92, 48.34], [1.9, 14.36, 46.97], [0.51, 1.31, 45.57], [-0.89, 14.36, 44.16], [-2.28, 12.91, 42.75], [-0.88, 11.46, 41.34], [0.51, 12.91, 39.93], [-0.88, 14.36, 38.52], [-2.28, 12.91, 37.11], [1.9, 14.36, 35.7], [0.51, 1.31, 34.29], [-0.88, 14.36, 32.88], [-2.29, 12.91, 31.5], [1.95, 14.26, 29.97], [0.42, 1.4, 28.65], [2.46, 0.71, 27.32], [-1.37, 13.71, 49.28], [2.42, 12.13, 49.29], [0.52, 4.22, 48.34], [-0.89, 5.66, 46.97], [0.51, 7.11, 45.57], [1.9, 5.66, 44.16], [0.51, 4.21, 42.75], [1.9, 2.76, 41.34], [3.3, 4.21, 39.93], [1.9, 5.66, 38.52], [0.51, 4.21, 37.11], [-0.88, 5.66, 35.7], [0.51, 7.11, 34.29], [1.9, 5.66, 32.88], [0.48, 4.23, 31.51], [-0.86, 5.65, 30.03], [0.57, 7.23, 28.65], [1.28, 5.16, 27.58], [1.41, 5.01, 49.28], [-0.37, 3.43, 49.29], [3.3, 1.32, 48.34], [1.9, 2.76, 46.97], [3.3, 4.21, 45.57], [4.69, 2.76, 44.16], [3.3, 1.31, 42.75], [1.9, 14.36, 41.34], [0.51, 1.31, 39.93], [4.69, 2.76, 38.52], [3.3, 1.31, 37.11], [1.9, 2.76, 35.7], [3.3, 4.21, 34.29], [4.69, 2.76, 32.88], [3.32, 1.26, 31.43], [1.83, 2.75, 30.16], [3.2, 4.23, 28.73], [4.24, 2.49, 27.32], [4.2, 2.11, 49.28], [2.42, 0.54, 49.29], [0.52, 10.02, 48.34], [-0.89, 11.46, 46.97], [0.51, 12.91, 45.57], [1.9, 11.46, 44.16], [0.51, 10.01, 42.75], [1.9, 8.56, 41.34], [3.3, 10.01, 39.93], [1.9, 11.46, 38.52], [0.51, 10.01, 37.11], [-0.88, 11.46, 35.7], [0.51, 12.91, 34.29], [1.9, 11.46, 32.88], [0.48, 10.05, 31.43], [-0.95, 11.56, 29.99], [0.48, 12.92, 28.41], [1.26, 10.64, 27.35], [1.41, 10.81, 49.28], [-0.37, 9.23, 49.29], [3.3, 7.12, 48.34], [1.9, 8.56, 46.97], [3.3, 10.01, 45.57], [-0.89, 8.56, 44.16], [3.3, 7.11, 42.75], [-0.88, 5.66, 41.34], [0.51, 7.11, 39.93], [-0.88, 8.56, 38.52], [3.3, 7.11, 37.11], [1.9, 8.56, 35.7], [3.3, 10.01, 34.29], [-0.88, 8.56, 32.88], [3.34, 7.09, 31.5], [1.96, 8.55, 30.15], [3.33, 9.94, 28.67], [-0.59, 8.87, 27.18], [-1.37, 7.91, 49.28], [2.42, 6.33, 49.29]], "largest_force_eV_per_A": 0.06}, "notes_on_the_results": {"warnings": ["The joined cell has rearranged, moving an atom of O in Sr₃V₂O₈ by 1.2 Å, and another search could end elsewhere."]}, "run_times": ["structure search with the learned potential PET-MAD and D3 (207 atoms): 771 s on 16 vCPUs (AMD EPYC).", "r²SCAN+rVV10 potentials and edges of a bulk crystal in our DFT code, 2 runs (2 to 13 atoms): 3 to 11 s each on 16 vCPUs (AMD EPYC).", "HSE06 band edges of a bulk crystal in our DFT code, 2 runs (2 to 13 atoms): 4 to 22 s each on 16 vCPUs (AMD EPYC).", "r²SCAN+rVV10 relaxation of a slab in our DFT code, 3 runs (90 to 207 atoms): 125 to 2,066 s each on 16 vCPUs (AMD EPYC).", "r²SCAN+rVV10 single point of a slab in our DFT code, 3 runs (90 to 207 atoms): 98 to 535 s each on 16 vCPUs (AMD EPYC)."]}